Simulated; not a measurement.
{"formula": "SrAgP2O7", "space_group": "P2_1/c", "property": "orbital make-up of the electronic states", "method": {"name": "r²SCAN, with Löwdin's projections of the states", "program": "our DFT code", "known_error": "In our tests on 61 crystals, our DFT code and VASP agreed within 0.05 eV on a centre and 1 point on a share nine times in ten, but another choice of orbitals often changes a share by 10 to 60% of itself, and typically moves a centre by 0.1 eV, or by 0.3 for an early metal's d and 0.7 for a metal's p."}, "notes": ["Our DFT code projects the states on free atoms' orbitals, made orthogonal by Löwdin's method, and our own script averages over energy, so counts and shares are approximate.", "A shell's centre is the mean energy of the middle 80% of its filled states, over all its element's atoms, and its marks are the means around their 10% and 90% points. Its count includes its share of the bonds, so a formally empty shell has one too.", "What a shell has below the lowest energy that is counted, as in the 2s bands of N, O and F, is left out, so its count can be short.", "Energies are from the valence-band top, and states are counted down to −12 eV. A shell may have gaps between its marks, so its centre is a mean and needn't be a level. Weight in a distant band can pull a mark far out, and the centre too.", "The shares of the highest filled and the lowest empty state are means over any states that are degenerate with them. Those within 0.3 eV can differ, since a flatter band nearby can outweigh that state.", "The rest of the states lies in shells that aren't named, such as most elements' outer s, or in no orbital, as between the atoms. Most metals' empty p shells aren't projected on, so their neighbours' counts and shares take in part of that weight.", "The empty d shell of Sr is projected on for the shares, and not for the counts.", "The d shell of Sr is wide enough to take in part of the neighbours' states, so its weight in the filled states can be too high.", "The remaining notes are on the crystal's structure and ground state.", "r²SCAN can choose the wrong magnetic order, or give one to a crystal that really has none."], "caution": "The crystal's structure or ground state is in some doubt; see the notes after the results.", "structure": {"cell": {"a": 5.534, "b": 8.405, "c": 13.769, "beta": 113.57}, "sites": [["Ag", "4e", 0.1778, 0.1435, 0.3935], ["Sr", "4e", 0.4916, 0.6613, 0.7761], ["P", "4e", 0.0903, 0.5397, 0.3391], ["P", "4e", 0.1778, 0.7008, 0.9851], ["O", "4e", 0.0068, 0.1297, 0.8492], ["O", "4e", 0.1127, 0.1643, 0.5387], ["O", "4e", 0.1642, 0.1288, 0.2297], ["O", "4e", 0.1933, 0.6147, 0.4559], ["O", "4e", 0.265, 0.6084, 0.9079], ["O", "4e", 0.3065, 0.5558, 0.2992], ["O", "4e", 0.3615, 0.6832, 0.0993]], "relaxed_in": "r²SCAN", "starting_structure": "a guess, made by putting other elements into another crystal's structure, and relaxing or resizing it with learned potentials"}, "values": {"filled_shells": {"Ag 4d": {"electrons_per_atom": 9.4, "centre_eV": -2.75, "lower_mark_eV": -5.0, "upper_mark_eV": -0.9}, "P 3p": {"electrons_per_atom": 1.1, "centre_eV": -5.68, "lower_mark_eV": -9.0, "upper_mark_eV": -2.7}, "O 2p": {"electrons_per_atom": 5.0, "centre_eV": -3.35, "lower_mark_eV": -6.8, "upper_mark_eV": -1.1}}, "shares_within_0.3_eV_of_the_valence_band_top_percent": {"O 2p": 62, "Ag 4d": 33, "P 3p": 1, "Sr 4d": 1, "the rest": 4}, "shares_within_0.3_eV_of_the_conduction_band_bottom_percent": {"Ag 4d": 49, "O 2p": 45, "P 3p": 1, "the rest": 5}, "shares_of_the_highest_filled_state_percent": {"O 2p": 63, "Ag 4d": 33, "P 3p": 1, "the rest": 4}, "shares_of_the_lowest_empty_state_percent": {"Ag 4d": 50, "O 2p": 44, "P 3p": 1, "the rest": 5}}, "ground_state": {"method": "r²SCAN", "program": "our DFT code", "energy_above_hull_meV_per_atom": 0, "magnetic_order": "antiferromagnetic"}, "notes_on_the_results": {"notes": ["The remaining notes are on the crystal's structure and ground state.", "Without a U, the gap in r²SCAN of a compound with moments on an open d shell can be several times too narrow."]}, "run_times": {"this_property": ["Our DFT code, r²SCAN single point with density of states, 2 runs (44 atoms, 72 k-points, 350-point k-mesh for the density of states, spin-polarised): 6.2 to 7.0 min each on 16 vCPUs (AMD EPYC).", "Of these, the runs added for the analysis of the shells (methods run: r²SCAN) used 1.7 vCPU-hours.", "Of these, the runs added for the analysis of the band edges (methods run: r²SCAN) used 1.9 vCPU-hours.", "A calculation may also rest on runs that weren't added for it."]}}